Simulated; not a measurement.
{"formula": "FrNa2Cu3P2", "space_group": "R-3m", "property": "effective masses", "method": {"name": "r²SCAN without spin–orbit coupling or phonons, as the bare bands' conductivity masses, averaged over each edge's carriers at 300 K", "program": "The DFT code and BoltzTraP2 26.3.1"}, "notes": ["A carrier's mass is the harmonic mean over directions.", "The distance to the next band is the least at one k-point, among the states within 0.1 eV of the edge.", "Spin–orbit coupling on its heavy atoms can change the masses markedly.", "Spin–orbit coupling splits a degenerate valence top, and can make the holes' density-of-states mass lighter.", "Coordinates of k are in the reciprocal axes of the conventional cell.", "The remaining notes are on the crystal's structure and ground state.", "Nearly all the compounds of Fr from which the hull is built are copies of like elements' compounds, so a missing competing phase is likelier than usual."], "caution": "Some of these results are doubtful; see the notes after them.", "structure": {"cell": {"a": 5.208, "c": 24.15}, "sites": [["Fr", "3a", 0, 0, 0], ["Na", "6c", 0, 0, 0.4333], ["Cu", "9d", 0.5, 0, 0.5], ["P", "6c", 0, 0, 0.236]], "relaxed_in": "r²SCAN", "starting_structure": "a guess, made by putting other elements into another crystal's structure, with its cell estimated from like compounds, by learned potentials and a fit to DFT's volumes"}, "values": {"electron_mass_mₑ": 0.22, "electron_masses_by_direction_mₑ": {"in the ab plane": 0.16, "along c": 0.68}, "electron_density_of_states_mass_mₑ": 0.24, "effective_density_of_conduction_states_at_300_K_per_cm3": 2.9e+18, "conduction_bottom_at": "zone-boundary point k = (0, 0, 1.5)", "distance_to_the_next_conduction_band_eV": 1.24, "hole_mass_mₑ": 0.51, "hole_masses_by_direction_mₑ": {"in the ab plane": 0.37, "along c": 2.1}, "hole_density_of_states_mass_mₑ": 1.1, "effective_density_of_valence_states_at_300_K_per_cm3": 2.7e+19, "valence_top_at": "zone-boundary point k = (0, 0, 1.5)", "distance_to_the_next_valence_band_eV": 0.0}, "ground_state": {"method": "r²SCAN", "program": "dft", "energy_above_hull_meV_per_atom": 0, "magnetic_order": "none"}, "notes_on_the_results": {"notes": ["Two bands meet at the valence top, to within 5 meV.", "The gap of these bands, 0.56 eV, is well under HSE06's with spin–orbit coupling, 1.14, so a light band's mass is probably too light.", "The remaining notes are on the crystal's structure and ground state.", "At its size, the gap in r²SCAN is typically 20 to 40% too narrow, by our tests, and can be under half the real one."], "on_the_method": {"known_error": "These bands' gap is far from HSE06's, which our tests don't cover, and a light band's mass can then be off by a factor of two or more."}}, "run_times": {"this_property": ["r²SCAN single point with band energies, 2 runs (8 atoms, 108 k-points): 20 s (bands at 35 k-points) and 42 s (bands at 129 k-points) on 4 vCPUs (Intel Xeon).", "r²SCAN single point with band energies, 4 runs (8 atoms, 108 k-points): from 8 s (bands at 181 k-points) to 21 s (bands at 320 k-points) on 16 vCPUs, summing to 62 s.", "BoltzTraP2, band interpolation and Boltzmann transport (8 atoms, 3 bands, 509 irreducible k-points): 15 s on 4 vCPUs (AMD EPYC).", "Together these used 22 vCPU-minutes."]}}